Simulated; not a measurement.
{"material": "Fd-3m Si(111) on Cmc2₁ Si₂N₂O(010)", "family": "junctions of semiconductors and insulators", "design": {"substrate": "Si2N2O", "film": "Si", "fit": 1}, "method": "One abrupt interface between two stoichiometric slabs in vacuum, at 0 K, with the film strained to the substrate. Indices are on the axes of each space group's standard setting. Each crystal was relaxed beforehand in r²SCAN+rVV10 in VASP. The learned potential PET-MAD ranked its faces and endings, and with D3 chose the arrangement, and but for magnetic metals and some other magnets set the film's thinning and inner displacements and each slab's far face, which DFT holds as they are. r²SCAN+rVV10 in our DFT code (PAW, 480 eV, dipole correction) relaxed up to 6 Å on each side of the interface, and the same atoms of each slab alone, for up to three pairs of endings. The values are those of the pair with the highest work of separation less the cost of its two cuts, which is the potential's less what the bare slabs gain in DFT. Band edges are those of the unstrained bulk crystals in HSE06, plus any spin–orbit shift from r²SCAN in VASP, lined up by the atoms' potentials in each slab's middle, and followed to the interface along any field there.", "check_against_measurements": {"summary": "The valence offsets were compared with published measurements on 103 pairs, whatever face was measured, and the conduction offsets on 40, many of them derived from measured gaps. They were 0.91 and 0.93 eV off (root mean square). Half of the valence offsets were within 0.38 eV, but 19 missed by over 1 eV, and the worst by 3.9 eV. Sorted afterwards, those with a face that is said to be made neutral by a partly filled plane, or with a warning of a field, did no better than predicting no change, and those with a gap of over 6 eV were about 1.2 eV off. The work and the dipole are unchecked. About a fifth of the library was added after this comparison: most of its magnets, ordered alloys and semimetals, every crystal of over 24 atoms, and those with Pr, Nd or a noble gas.", "properties": {"valence offset": {"bar": "missed, with a mean error in a change of 0.92 eV, against a bar of 0.35 and 1.76 for predicting no change", "least_change_taken_as_resolved": "0.95 eV"}, "conduction offset": {"bar": "missed, with a mean error in a change of 0.70 eV, against a bar of 0.35 and 1.42 for predicting no change", "least_change_taken_as_resolved": "0.95 eV"}}}, "known_limit": "Our DFT code often warns that a k-mesh, which is shifted off Γ, lacks the crystal's symmetry. For 107 bulk crystals with that warning, the HSE06 gaps were within 0.1 eV of VASP's. Its effect on the slabs is untested.", "warnings": ["Nothing tests how far the two crystals would react in time, or whether this interface could be grown. Other faces, endings or oxygen contents can give very different values."], "caution": "Some of these results are doubtful; see the notes after them.", "substrate": {"formula": "Si2N2O", "space_group": "Cmc2_1", "lattice_lengths_A": [8.874, 5.489, 4.849], "face": "(010)", "cells_in_the_ending": 1, "outer_planes_before_relaxing": "Si₂N₂, O at 0.5 Å, O at 0.9 Å, Si₂N₂ at 1.3 Å", "on_the_relaxed_bare_face": "each element's outermost atom lies at a depth of 0.0 Å for N, 0.0 Å for O and 0.4 Å for Si", "hse06_gap_eV": 6.65, "r2scan_rvv10_gap_without_spin_orbit_coupling_eV": 5.54, "spin_orbit_coupling_included": false, "bare_ionisation_energy_eV": 7.91, "bare_electron_affinity_eV": 1.26}, "film": {"formula": "Si", "space_group": "Fd-3m", "lattice_lengths_A": [5.431, 5.431, 5.431], "face": "(111)", "cells_in_the_ending": 1, "outer_planes_before_relaxing": "Si, Si at 0.8 Å", "note": "The lattice lengths are the unstrained crystal's, and the bare levels the strained film's.", "hse06_gap_eV": 1.12, "r2scan_rvv10_gap_without_spin_orbit_coupling_eV": 0.72, "spin_orbit_coupling_included": false, "bare_ionisation_energy_eV": 5.29, "bare_electron_affinity_eV": 4.17}, "fit": "7 cells of Si(111) on 2 of Si₂N₂O(010), with [12-3] along [001], in 86.1 Å² and 259 atoms; the film is strained by +0.9% and −4.5% in the plane and +1.1% along its normal", "values": {"valence_offset_eV": 2.36, "conduction_offset_eV": -3.18, "work_of_separation_J_per_m2": 2.44, "shortest_distance_across_A": 1.77, "interface_dipole_eV": -0.27, "alignment": "straddling (type I), with the lower conduction edge in Si and the higher valence edge in Si"}, "standard_errors": {}, "definitions": {"valence_offset_eV": "The film's valence edge less the substrate's.", "conduction_offset_eV": "The film's conduction edge less the substrate's.", "work_of_separation_J_per_m2": "The energy to part the interface into two relaxed slabs, with the film still strained.", "shortest_distance_across_A": "The shortest distance between an atom of the substrate and one of the film.", "interface_dipole_eV": "How far joining raises the film's levels against the substrate's, from where a common vacuum level puts them."}, "search": ["the learned potential PET-MAD, with D3's dispersion, relaxed 32 placings of 2 pairs of endings, and has a work of separation of 2.30 J/m² for this one", "Si₂N₂O ends, before relaxing and in one cell of its face, in Si₂N₂, O at 0.5 Å, O at 0.9 Å, Si₂N₂ at 1.3 Å", "Si ends, before relaxing and in one cell of its face, in Si, Si at 0.8 Å", "the far face of Si, away from the interface, is capped with hydrogen, which the count of atoms includes"], "other_endings": ["in the same DFT with Si₂N₂O ending in O, Si₂N₂ at 0.4 Å, Si₂N₂ at 1.9 Å, O at 2.3 Å, which ranks 0.47 J/m² behind: valence offset +2.60 eV, conduction offset −2.94 eV, dipole +0.48 eV and work of separation 2.18 J/m², with a bare ionisation energy of 7.41 eV for Si₂N₂O and Si–N nearest across (its joined cell's furthest atom, of Si, moved 0.84 Å; less sure, for next to no gap in the joined cell and states deep in a bare slab's gap)"], "bonding": "shortest distance across 1.77 Å (Si–N, the film's atom first); contacts within 1.17 times their covalent radii and 0.7 Å of both atoms' shortest: Si–N 4.6 per nm² at 1.77–1.78 Å, Si–Si 4.6 per nm² at 2.32–2.57 Å", "structure": {"cell_A": [[-9.698, 0.0, 0.0], [-4.849, -8.874, 0.0], [0.0, 0.0, 57.6]], "symbols": "N N Si Si O O Si Si N N N N Si Si O O Si Si N N N N Si Si O O Si Si N N N N Si Si O O Si Si N N N N Si Si O O Si Si N N N N Si Si O O Si Si N N N N Si Si O O Si Si N N N N Si Si O O Si Si N N N N Si Si O O Si Si N N N N Si Si O O Si Si N N N N Si Si O O Si Si N N N N Si Si O O Si Si N N N N Si Si O O Si Si N N N N Si Si O O Si Si N N Si Si Si Si Si Si Si Si Si Si Si Si Si Si Si Si H Si Si Si Si Si Si Si Si Si Si Si Si Si Si Si Si H Si Si Si Si Si Si Si Si Si Si Si Si Si Si Si Si H Si Si Si Si Si Si Si Si Si Si Si Si Si Si Si Si H Si Si Si Si Si Si Si Si Si Si Si Si Si Si Si Si H Si Si Si Si Si Si Si Si Si Si Si Si Si Si Si Si H Si Si Si Si Si Si Si Si Si Si Si Si Si Si Si Si H", "substrate_atoms": 140, "positions_from_the_learned_potential_A": [[-6.55, -2.57, 6.77], [-6.55, -6.3, 6.78], [-5.05, -2.98, 7.13], [-5.05, -5.89, 7.13], [-9.28, -4.44, 6.76], [-7.17, -8.87, 7.67], [-7.26, -1.6, 7.94], [-7.26, -7.27, 7.94], [-8.93, -2.06, 8.16], [-8.93, -6.82, 8.16], [-6.53, -6.98, 9.53], [-6.53, -1.9, 9.53], [-4.85, -7.3, 9.65], [-4.85, -1.57, 9.65], [-4.54, -0.0, 9.9], [-7.03, -4.44, 10.4], [-7.27, -6.02, 10.74], [-7.27, -2.86, 10.74], [-8.95, -6.38, 10.9], [-8.95, -2.49, 10.9], [-6.52, -2.51, 12.26], [-6.52, -6.37, 12.26], [-4.85, -2.87, 12.4], [-4.85, -6.0, 12.4], [-9.44, -4.44, 12.74], [-2.17, 0.0, 13.15], [-7.27, -1.57, 13.49], [-7.27, -7.31, 13.49], [-8.95, -1.93, 13.64], [-8.95, -6.94, 13.64], [-6.52, -6.94, 15.0], [-6.52, -1.93, 15.0], [-4.85, -7.31, 15.15], [-4.85, -1.57, 15.15], [-4.59, 0.0, 15.49], [-7.02, -4.44, 15.89], [-7.27, -6.0, 16.23], [-7.27, -2.87, 16.23], [-8.95, -6.37, 16.38], [-8.95, -2.51, 16.38], [-6.52, -2.51, 17.75], [-6.52, -6.37, 17.75], [-4.85, -2.87, 17.89], [-4.85, -6.0, 17.89], [-9.44, -4.44, 18.23], [-2.17, 0.0, 18.64], [-7.27, -1.57, 18.98], [-7.27, -7.31, 18.98], [-8.95, -1.93, 19.13], [-8.95, -6.94, 19.13], [-6.54, -6.92, 20.48], [-6.51, -1.91, 20.49], [-4.87, -7.3, 20.63], [-4.84, -1.56, 20.63], [-14.33, -8.87, 20.96], [-7.12, -4.39, 21.28], [-7.36, -5.95, 21.66], [-7.26, -2.83, 21.72], [-8.99, -6.44, 21.9], [-8.93, -2.48, 21.92], [-6.45, -2.42, 23.21], [-6.57, -6.15, 23.15], [-4.78, -2.72, 23.38], [-4.9, -5.82, 23.26], [-9.64, -4.59, 23.61], [-7.78, -0.12, 23.69], [-7.37, -1.54, 24.38], [-7.19, -7.26, 24.32], [-8.77, -2.46, 24.74], [-8.86, -6.94, 24.7], [-1.7, -2.57, 6.77], [-11.4, -6.3, 6.78], [-9.9, -2.98, 7.13], [-9.9, -5.89, 7.13], [-4.43, -4.44, 6.76], [-12.02, -8.87, 7.67], [-2.41, -1.6, 7.94], [-12.11, -7.27, 7.94], [-4.08, -2.06, 8.16], [-4.08, -6.82, 8.16], [-11.38, -6.98, 9.53], [-1.68, -1.9, 9.53], [-9.7, -7.3, 9.65], [-9.7, -1.57, 9.65], [-9.39, -0.0, 9.9], [-11.88, -4.44, 10.4], [-12.12, -6.02, 10.74], [-2.42, -2.86, 10.74], [-4.1, -6.38, 10.9], [-4.1, -2.49, 10.9], [-1.68, -2.51, 12.26], [-11.37, -6.37, 12.26], [-9.7, -2.87, 12.4], [-9.7, -6.0, 12.4], [-4.59, -4.44, 12.74], [-7.02, 0.0, 13.15], [-2.43, -1.57, 13.49], [-12.12, -7.31, 13.49], [-4.1, -1.93, 13.64], [-4.1, -6.94, 13.64], [-11.37, -6.94, 15.0], [-1.68, -1.93, 15.0], [-9.7, -7.31, 15.15], [-9.7, -1.57, 15.15], [-9.44, 0.0, 15.49], [-11.87, -4.44, 15.89], [-12.12, -6.0, 16.23], [-2.43, -2.87, 16.23], [-4.1, -6.37, 16.38], [-4.1, -2.51, 16.38], [-1.68, -2.51, 17.75], [-11.37, -6.37, 17.75], [-9.7, -2.87, 17.89], [-9.7, -6.0, 17.89], [-4.59, -4.44, 18.23], [-7.02, 0.0, 18.64], [-2.43, -1.57, 18.98], [-12.12, -7.31, 18.98], [-4.1, -1.93, 19.13], [-4.1, -6.94, 19.13], [-11.38, -6.93, 20.49], [-1.66, -1.97, 20.48], [-9.72, -7.31, 20.63], [-9.69, -1.57, 20.65], [-9.46, -8.87, 20.94], [-11.85, -4.46, 21.54], [-12.12, -6.05, 21.77], [-2.39, -2.86, 21.76], [-4.11, -6.33, 21.82], [-4.04, -2.42, 21.86], [-1.61, -2.45, 23.26], [-11.44, -6.6, 23.29], [-9.7, -3.0, 23.4], [-9.77, -6.19, 23.44], [-4.55, -4.3, 23.63], [-7.11, -8.75, 23.66], [-2.33, -1.35, 24.37], [-12.49, -7.5, 24.39], [-4.0, -1.86, 24.65], [-4.31, -6.69, 24.58], [-6.32, -3.58, 49.34], [-4.21, -4.02, 48.56], [-4.2, -4.02, 46.21], [-4.86, -1.93, 45.4], [-4.85, -1.93, 43.06], [-6.21, -3.64, 42.24], [-6.23, -3.62, 39.89], [-4.13, -4.06, 39.07], [-4.16, -4.05, 36.72], [-4.82, -1.95, 35.9], [-4.85, -1.93, 33.55], [-6.21, -3.64, 32.73], [-6.19, -3.6, 30.36], [-4.11, -4.1, 29.51], [-4.14, -4.2, 27.15], [-4.51, -2.01, 26.33], [-6.34, -3.57, 50.84], [-10.48, -8.65, 49.34], [-3.52, -0.22, 48.56], [-3.51, -0.22, 46.21], [-9.02, -7.0, 45.4], [-9.01, -7.0, 43.06], [-10.36, -8.71, 42.24], [-10.39, -8.7, 39.89], [-3.43, -0.26, 39.07], [-3.46, -0.24, 36.72], [-8.98, -7.02, 35.9], [-9.01, -7.0, 33.55], [-10.36, -8.71, 32.73], [-10.38, -8.75, 30.39], [-3.39, -0.27, 29.64], [-3.38, -0.2, 27.33], [-8.9, -6.93, 26.45], [-10.49, -8.64, 50.84], [-2.86, -2.31, 49.34], [-10.44, -2.75, 48.56], [-10.44, -2.75, 46.21], [-1.4, -0.66, 45.4], [-1.39, -0.67, 43.06], [-2.74, -2.37, 42.24], [-2.77, -2.36, 39.89], [-10.36, -2.8, 39.07], [-10.39, -2.78, 36.72], [-1.36, -0.68, 35.9], [-1.39, -0.67, 33.55], [-2.74, -2.37, 32.73], [-2.75, -2.39, 30.39], [-10.32, -2.85, 29.68], [-10.51, -3.05, 27.39], [-1.36, -0.99, 26.51], [-2.87, -2.3, 50.84], [-7.02, -7.38, 49.34], [-4.9, -7.82, 48.56], [-4.9, -7.82, 46.21], [-5.55, -5.73, 45.4], [-5.54, -5.74, 43.06], [-6.9, -7.45, 42.24], [-6.93, -7.43, 39.89], [-4.82, -7.87, 39.07], [-4.85, -7.85, 36.72], [-5.51, -5.75, 35.9], [-5.54, -5.74, 33.55], [-6.9, -7.45, 32.73], [-6.88, -7.41, 30.37], [-4.78, -7.93, 29.6], [-4.7, -8.22, 27.29], [-5.49, -6.59, 25.91], [-7.03, -7.37, 50.84], [-9.09, -1.04, 49.34], [-6.98, -1.49, 48.56], [-6.97, -1.48, 46.21], [-12.48, -8.27, 45.4], [-12.47, -8.27, 43.06], [-8.98, -1.11, 42.24], [-9.01, -1.09, 39.89], [-6.9, -1.53, 39.07], [-6.93, -1.51, 36.72], [-12.44, -8.29, 35.9], [-12.47, -8.27, 33.55], [-8.98, -1.11, 32.73], [-8.9, -1.14, 30.37], [-6.82, -1.56, 29.39], [-6.74, -1.53, 26.81], [-12.17, -8.17, 26.58], [-9.11, -1.03, 50.84], [-3.55, -6.11, 49.34], [-11.14, -6.56, 48.56], [-11.13, -6.56, 46.21], [-11.79, -4.46, 45.4], [-11.78, -4.47, 43.06], [-3.43, -6.18, 42.24], [-3.46, -6.16, 39.89], [-11.05, -6.6, 39.07], [-11.08, -6.58, 36.72], [-11.75, -4.49, 35.9], [-11.78, -4.47, 33.55], [-3.43, -6.18, 32.73], [-3.43, -6.17, 30.38], [-10.97, -6.61, 29.71], [-10.95, -6.44, 27.42], [-11.75, -4.64, 26.25], [-3.56, -6.11, 50.84], [-9.79, -4.84, 49.34], [-7.67, -5.29, 48.56], [-7.67, -5.29, 46.21], [-8.32, -3.2, 45.4], [-8.31, -3.2, 43.06], [-9.67, -4.91, 42.24], [-9.7, -4.89, 39.89], [-7.59, -5.33, 39.07], [-7.62, -5.31, 36.72], [-8.28, -3.22, 35.9], [-8.31, -3.2, 33.55], [-9.67, -4.91, 32.73], [-9.58, -4.91, 30.42], [-7.49, -5.31, 29.46], [-7.38, -5.21, 27.05], [-8.44, -3.12, 26.34], [-9.8, -4.84, 50.84]], "relaxed_positions_A": [[-6.55, -2.57, 6.77], [-6.55, -6.3, 6.78], [-5.05, -2.98, 7.13], [-5.05, -5.89, 7.13], [-9.28, -4.44, 6.76], [-7.17, -8.87, 7.67], [-7.26, -1.6, 7.94], [-7.26, -7.27, 7.94], [-8.93, -2.06, 8.16], [-8.93, -6.82, 8.16], [-6.53, -6.98, 9.53], [-6.53, -1.9, 9.53], [-4.85, -7.3, 9.65], [-4.85, -1.57, 9.65], [-4.54, -0.0, 9.9], [-7.03, -4.44, 10.4], [-7.27, -6.02, 10.74], [-7.27, -2.86, 10.74], [-8.95, -6.38, 10.9], [-8.95, -2.49, 10.9], [-6.52, -2.51, 12.26], [-6.52, -6.37, 12.26], [-4.85, -2.87, 12.4], [-4.85, -6.0, 12.4], [-9.44, -4.44, 12.74], [-2.17, 0.0, 13.15], [-7.27, -1.57, 13.49], [-7.27, -7.31, 13.49], [-8.95, -1.93, 13.64], [-8.95, -6.94, 13.64], [-6.52, -6.94, 15.0], [-6.52, -1.93, 15.0], [-4.85, -7.31, 15.15], [-4.85, -1.57, 15.15], [-4.59, 0.0, 15.49], [-7.02, -4.44, 15.89], [-7.27, -6.0, 16.23], [-7.27, -2.87, 16.23], [-8.95, -6.37, 16.38], [-8.95, -2.51, 16.38], [-6.52, -2.51, 17.75], [-6.52, -6.37, 17.75], [-4.85, -2.87, 17.89], [-4.85, -6.0, 17.89], [-9.44, -4.44, 18.23], [-2.17, 0.0, 18.64], [-7.27, -1.57, 18.98], [-7.27, -7.31, 18.98], [-8.95, -1.93, 19.13], [-8.95, -6.94, 19.13], [-6.54, -6.91, 20.48], [-6.51, -1.91, 20.49], [-4.87, -7.29, 20.63], [-4.84, -1.56, 20.63], [-14.32, -8.86, 20.97], [-7.12, -4.38, 21.29], [-7.36, -5.94, 21.66], [-7.26, -2.82, 21.73], [-8.99, -6.45, 21.9], [-8.93, -2.47, 21.93], [-6.45, -2.4, 23.22], [-6.58, -6.17, 23.15], [-4.78, -2.72, 23.4], [-4.92, -5.82, 23.27], [-9.6, -4.61, 23.6], [-7.83, -0.1, 23.71], [-7.4, -1.53, 24.38], [-7.22, -7.31, 24.27], [-8.79, -2.48, 24.75], [-8.87, -6.96, 24.7], [-1.7, -2.57, 6.77], [-11.4, -6.3, 6.78], [-9.9, -2.98, 7.13], [-9.9, -5.89, 7.13], [-4.43, -4.44, 6.76], [-12.02, -8.87, 7.67], [-2.41, -1.6, 7.94], [-12.11, -7.27, 7.94], [-4.08, -2.06, 8.16], [-4.08, -6.82, 8.16], [-11.38, -6.98, 9.53], [-1.68, -1.9, 9.53], [-9.7, -7.3, 9.65], [-9.7, -1.57, 9.65], [-9.39, -0.0, 9.9], [-11.88, -4.44, 10.4], [-12.12, -6.02, 10.74], [-2.42, -2.86, 10.74], [-4.1, -6.38, 10.9], [-4.1, -2.49, 10.9], [-1.68, -2.51, 12.26], [-11.37, -6.37, 12.26], [-9.7, -2.87, 12.4], [-9.7, -6.0, 12.4], [-4.59, -4.44, 12.74], [-7.02, 0.0, 13.15], [-2.43, -1.57, 13.49], [-12.12, -7.31, 13.49], [-4.1, -1.93, 13.64], [-4.1, -6.94, 13.64], [-11.37, -6.94, 15.0], [-1.68, -1.93, 15.0], [-9.7, -7.31, 15.15], [-9.7, -1.57, 15.15], [-9.44, 0.0, 15.49], [-11.87, -4.44, 15.89], [-12.12, -6.0, 16.23], [-2.43, -2.87, 16.23], [-4.1, -6.37, 16.38], [-4.1, -2.51, 16.38], [-1.68, -2.51, 17.75], [-11.37, -6.37, 17.75], [-9.7, -2.87, 17.89], [-9.7, -6.0, 17.89], [-4.59, -4.44, 18.23], [-7.02, 0.0, 18.64], [-2.43, -1.57, 18.98], [-12.12, -7.31, 18.98], [-4.1, -1.93, 19.13], [-4.1, -6.94, 19.13], [-11.39, -6.94, 20.49], [-1.66, -1.97, 20.49], [-9.72, -7.32, 20.62], [-9.69, -1.57, 20.66], [-9.45, -8.88, 20.96], [-11.84, -4.46, 21.52], [-12.12, -6.05, 21.77], [-2.39, -2.87, 21.76], [-4.12, -6.33, 21.84], [-4.04, -2.43, 21.88], [-1.62, -2.48, 23.27], [-11.45, -6.59, 23.3], [-9.7, -3.02, 23.4], [-9.77, -6.2, 23.44], [-4.58, -4.3, 23.66], [-7.16, -8.79, 23.59], [-2.32, -1.36, 24.37], [-12.5, -7.49, 24.41], [-3.99, -1.86, 24.67], [-4.33, -6.68, 24.62], [-6.23, -3.56, 49.39], [-4.12, -4.0, 48.6], [-4.11, -4.0, 46.25], [-4.77, -1.91, 45.44], [-4.75, -1.91, 43.1], [-6.11, -3.62, 42.28], [-6.14, -3.6, 39.93], [-4.03, -4.04, 39.11], [-4.06, -4.03, 36.76], [-4.73, -1.93, 35.95], [-4.75, -1.91, 33.59], [-6.11, -3.62, 32.78], [-6.13, -3.59, 30.4], [-4.01, -4.08, 29.66], [-3.64, -3.83, 27.39], [-4.47, -1.91, 26.37], [-6.24, -3.55, 50.88], [-10.38, -8.63, 49.39], [-3.42, -0.2, 48.6], [-3.42, -0.2, 46.25], [-8.92, -6.98, 45.44], [-8.91, -6.98, 43.1], [-10.27, -8.69, 42.28], [-10.3, -8.67, 39.93], [-3.34, -0.24, 39.11], [-3.37, -0.22, 36.76], [-8.88, -7.0, 35.95], [-8.91, -6.98, 33.59], [-10.27, -8.69, 32.78], [-10.3, -8.73, 30.43], [-3.32, -0.24, 29.67], [-3.31, -0.12, 27.35], [-8.85, -6.9, 26.47], [-10.4, -8.62, 50.88], [-2.76, -2.29, 49.39], [-10.35, -2.73, 48.6], [-10.34, -2.73, 46.25], [-1.3, -0.64, 45.44], [-1.29, -0.65, 43.1], [-2.65, -2.35, 42.28], [-2.68, -2.34, 39.93], [-10.27, -2.78, 39.11], [-10.3, -2.76, 36.76], [-1.26, -0.66, 35.95], [-1.29, -0.65, 33.59], [-2.65, -2.35, 32.78], [-2.65, -2.34, 30.46], [-10.25, -2.84, 29.68], [-10.55, -3.06, 27.4], [-1.32, -0.99, 26.51], [-2.78, -2.28, 50.88], [-6.92, -7.36, 49.39], [-4.81, -7.8, 48.6], [-4.8, -7.8, 46.25], [-5.46, -5.71, 45.44], [-5.45, -5.72, 43.1], [-6.8, -7.42, 42.28], [-6.83, -7.41, 39.93], [-4.73, -7.85, 39.11], [-4.75, -7.83, 36.76], [-5.42, -5.73, 35.95], [-5.45, -5.72, 33.59], [-6.8, -7.42, 32.78], [-6.81, -7.37, 30.41], [-4.71, -7.92, 29.62], [-4.66, -8.23, 27.31], [-5.6, -6.73, 25.87], [-6.93, -7.35, 50.88], [-9.0, -1.02, 49.39], [-6.89, -1.46, 48.6], [-6.88, -1.46, 46.25], [-12.39, -8.25, 45.44], [-12.37, -8.25, 43.1], [-8.88, -1.09, 42.28], [-8.91, -1.07, 39.93], [-6.8, -1.51, 39.11], [-6.83, -1.49, 36.76], [-12.34, -8.27, 35.95], [-12.37, -8.25, 33.59], [-8.88, -1.09, 32.78], [-8.84, -1.13, 30.4], [-6.75, -1.54, 29.46], [-6.73, -1.54, 26.86], [-12.12, -8.16, 26.6], [-9.01, -1.01, 50.88], [-3.46, -6.09, 49.39], [-11.04, -6.54, 48.6], [-11.03, -6.53, 46.25], [-11.69, -4.44, 45.44], [-11.68, -4.45, 43.1], [-3.34, -6.16, 42.28], [-3.37, -6.14, 39.93], [-10.96, -6.58, 39.11], [-10.99, -6.56, 36.76], [-11.65, -4.47, 35.95], [-11.68, -4.45, 33.59], [-3.34, -6.16, 32.78], [-3.34, -6.19, 30.43], [-10.88, -6.59, 29.74], [-10.9, -6.44, 27.46], [-11.7, -4.72, 26.11], [-3.47, -6.09, 50.88], [-9.69, -4.82, 49.39], [-7.58, -5.27, 48.6], [-7.57, -5.27, 46.25], [-8.23, -3.18, 45.44], [-8.22, -3.18, 43.1], [-9.57, -4.89, 42.28], [-9.6, -4.87, 39.93], [-7.5, -5.31, 39.11], [-7.52, -5.29, 36.76], [-8.19, -3.2, 35.95], [-8.22, -3.18, 33.59], [-9.57, -4.89, 32.78], [-9.49, -4.89, 30.45], [-7.41, -5.29, 29.45], [-7.27, -5.21, 27.0], [-8.42, -3.15, 26.35], [-9.7, -4.82, 50.88]], "largest_force_eV_per_A": 0.059}, "notes_on_the_results": {"warnings": ["Alone, the slab of Si has states deep in its gap, as a face that isn't fully reconstructed does. Its bare levels, the dipole and the work may therefore be far from a real surface's, and so may the line-up where the crystals hardly bond.", "The joined cell has next to no gap in r²SCAN, so the offsets depend on how the states there are filled."]}, "run_times": ["structure search with the learned potential PET-MAD and D3 (259 atoms): 998 s on 16 vCPUs (AMD EPYC).", "r²SCAN+rVV10 potentials and edges of a bulk crystal in our DFT code, 2 runs (2 to 10 atoms): 5 to 12 s each on 16 vCPUs (AMD EPYC, Intel Xeon).", "HSE06 band edges of a bulk crystal in our DFT code, 2 runs (2 to 10 atoms): 6 to 7 s each on 16 vCPUs (AMD EPYC, Intel Xeon).", "r²SCAN+rVV10 relaxation of a slab in our DFT code, 5 runs (119 to 259 atoms): 87 to 561 s each on 16 vCPUs (AMD EPYC, Intel Xeon).", "r²SCAN+rVV10 single point of a slab in our DFT code, 2 runs (259 atoms): 178 to 208 s each on 60 vCPUs (AMD EPYC).", "r²SCAN+rVV10 single point of a slab in our DFT code, 3 runs (119 to 140 atoms): 65 to 111 s each on 16 vCPUs (AMD EPYC)."]}